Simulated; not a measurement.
{"reaction": "WOCl4 + Al(N(CH3)2)3 → WO(N(CH3)2)Cl3 + Al(N(CH3)2)2Cl", "what": "Exchange of ligands in the gas: Cl on W changes places with N(CH3)2 on the Al of Al(N(CH3)2)3.", "about": "One reaction of two uncharged molecules in the gas. The first is a precursor for atomic layer or chemical vapour deposition, a fragment of one or the product of its earlier exchanges, and the other a co-reactant, etchant, by-product or radical that it may meet. Such reactions run where doses overlap, and are only analogues of those on a surface. The reaction was listed by rule, so the same pair may react faster in another way, and its molecules may never have been made. Each is taken as a monomer, though some, such as BH3 and many of Al's, dimerise. Formulas show which atoms are joined, and no multiple bonds.", "method": {"program": "PySCF 2.15.1, in Gaussian basis sets with density fitting. Elements beyond Kr have scalar-relativistic core potentials, and lighter ones no relativity.", "search": "The learned potential OrbMol-v2 searched each molecule's shapes, conformers and spins. It sought the path from random guesses with the bonds half made, and by drawing the free molecules together, and followed each saddle down on both sides. Isomers of one complex are taken to interconvert freely.", "structures": "The lowest few forms of each molecule and the lowest path's saddles were relaxed in ωB97X-D3(BJ), in def2-TZVP with def2-SVP on C and H. So were that path's intermediates, and the reactants' complex and the deepest one where the potential binds them by over 34 kJ/mol, in one whole spin. That functional also gave the harmonic vibrations (by finite differences), the dipoles, the Mayer bond orders and the Hirshfeld charges, whose free atoms are spherical, spin-restricted Hartree–Fock ones. A structure that is marked as repeated is ωB97X-V's instead, as are its vibrations.", "energies": "Single points on those structures in def2-TZVPD, with no counterpoise correction. ωB97M-V is the main method, and each molecule has the spin that is lowest in it. Open shells are unrestricted, and so is a singlet saddle, pair's complex or molecule with a partly filled d shell, where ωB97X-D3(BJ) finds that lower. Those states were tested for stability only in that functional, from which the others start. The d⁰ molecules of Cr, Ru and Os were tested too, unless a doubt says otherwise, but are taken as open shells only where all four functionals prefer that by 8 kJ/mol or more, since exact exchange favours it. Other singlet molecules are restricted and untested. r²SCAN has no exact exchange, and usually puts barriers too low. Spin–orbit coupling is left out, but for the levels of free O, OH and halogen atoms, which are from separate first-order PBE0 runs in our DFT code.", "thermal_terms": "Ideal gases at 1 bar, of rigid rotors with unscaled harmonic vibrations, each in one conformer. The entropy of modes under about 100 cm⁻¹ is damped by Grimme's formula. All the methods share these terms.", "rates": "Transition-state theory from the free reactants over each saddle, with Eckart's tunnelling. That is in series with their meeting, as hard spheres 5 Å across, and with the products' parting, by detailed balance with such a meeting (or for a single product, with its falling apart at kT/h). They're forward rates, in the limit of high pressure, with any complex in a steady state. An error of 10 kJ/mol changes one eightfold at 300 °C. The shared entropies' error can be tenfold too, and isn't in the spread."}, "known_errors": ["Against measurements on small molecules, ωB97M-V missed three of our five marks. Its reaction enthalpies are off by 7 kJ/mol on average (8%) in 27 cases with no transition metal, which passed, and by 20 (24%) in 14 with one, which missed. Its 16 rates of abstraction are off threefold on average, which passed. Its 12 other rates are off twentyfold, and their changes between like cases by 106%, which missed. The worst are its only two of transition metals: Ti(NMe2)4 with NH3 is ten million times too slow, for no known reason, and Fe(CO)4 with H2, which changes spin, 20,000 times too fast. Its 20 activation energies are off by 7 kJ/mol (42%), which missed. In that order CCSD(T), which lacks that Ti case, is off by 6%, 16%, elevenfold, eightfold and 21%. Four more cases have no calculated rate. Nearly all the rates are of silanes and germanes, and none is of Mo, W, Ru, Rh or Ir, nor of an exchange between centres, a silylation, an addition to an oxo or a transfer of O.", "In 47 random cases with a rate, most of them small, a separate search from other random starts gave one over ten times higher in 1 (2%), by 300,000 times, and over ten times lower in 2.", "DFT refines only the potential's lowest saddle for a stage, unless that fails. "], "molecules": {"WOCl4": {"spin": "singlet", "reacting_bonds": ["W–Cl 2.28 Å, order 1.10"], "charges_e": ["W +0.69"], "dipole_D": 0.46, "symmetry_number": 4}, "Al(N(CH3)2)3": {"spin": "singlet", "reacting_bonds": ["Al–N 1.78 Å, order 1.11"], "charges_e": ["Al +0.58"], "dipole_D": 0.0, "symmetry_number": 6}, "WO(N(CH3)2)Cl3": {"spin": "singlet", "reacting_bonds": ["W–N 1.89 Å, order 1.34"], "charges_e": ["W +0.68"], "dipole_D": 6.11, "symmetry_number": 1}, "Al(N(CH3)2)2Cl": {"spin": "singlet", "reacting_bonds": ["Al–Cl 2.10 Å, order 1.13"], "charges_e": ["Al +0.57"], "dipole_D": 2.26, "symmetry_number": 2}}, "reaction_enthalpy_at_298_K_kJ_mol": {"ωB97M-V": -110.3, "PW6B95-D3(BJ)": -104.8, "PBE0-D3(BJ)": -108.9, "r²SCAN-D4": -104.7, "range": "5.6 kJ/mol, 5% of their mean size", "signs": "agree"}, "of_which_zero_point_kJ_mol": 1.4, "reaction_entropy_at_298_K_J_mol_K": 29.5, "ωB97M-V_reaction_free_energy_at_1_bar_kJ_mol": {"100 °C": -121.0, "200 °C": -123.5, "300 °C": -125.9, "400 °C": -128.3}, "paths": [{"whole_spin": "singlet", "tries": 116, "path": "The lowest found. A lower one may exist.", "stages": [{"no_barrier": "On the potential the free reactants can fall together into an intermediate with both the old and the new bonds with no barrier. ωB97X-D3(BJ) single points at 19 places on that approach, from +4 to -143 kJ/mol over those molecules in their lowest spins, show none over 4 kJ/mol, though one between two of them wouldn't show, and that functional and basis tend to bind more than ωB97M-V does."}, {"saddle_between": "an intermediate with both the old and the new bonds and the products' complex, by descents in DFT", "imaginary_mode_cm-1": "61i", "enthalpy_over_the_free_reactants_at_298_K_kJ_mol": {"ωB97M-V": -111.0, "PW6B95-D3(BJ)": -113.3, "PBE0-D3(BJ)": -105.1, "r²SCAN-D4": -100.3, "range": "13.0 kJ/mol, 12% of their mean size", "signs": "agree"}, "of_which_zero_point_kJ_mol": 6.5, "entropy_at_298_K_J_mol_K": -190.1, "parting": ["W–Cl 2.95 Å, order 0.27", "Al–N 3.08 Å, order 0.05"], "forming": ["W–N 1.95 Å, order 1.14", "Al–Cl 2.13 Å, order 0.99"], "charge_on_the_first_reactants_atoms_e": -0.23, "structure_Å": "W 0.00 0.00 0.00; Cl 1.23 1.38 -1.40; Cl 1.83 -1.44 -0.24; Cl -1.30 1.81 0.60; Cl 1.77 1.38 1.91; O -1.11 -0.68 -1.05; Al 0.64 1.02 3.68; C -2.00 1.07 4.67; H -1.70 0.05 4.95; H -2.31 1.59 5.60; H -2.90 0.98 4.03; N -0.93 1.76 3.99; C -1.28 3.12 3.61; H -2.20 3.14 2.99; H -1.46 3.75 4.50; H -0.48 3.58 3.01; C -1.80 -1.42 1.75; H -2.47 -0.72 1.24; H -1.95 -2.43 1.34; H -2.08 -1.43 2.82; N -0.40 -1.02 1.62; C 0.48 -1.84 2.45; H 0.10 -1.88 3.48; H 1.50 -1.45 2.45; H 0.51 -2.86 2.04; C 2.74 -0.63 4.71; H 2.59 -1.72 4.83; H 3.14 -0.45 3.70; H 3.51 -0.32 5.43; N 1.51 0.12 4.92; C 1.01 -0.01 6.28; H 0.13 0.63 6.43; H 0.73 -1.05 6.52; H 1.78 0.30 7.01"}], "lowest_complexes_found": [{"what": "the products' complex", "enthalpy_over_the_free_reactants_at_298_K_kJ_mol": {"ωB97M-V": -181.7, "PW6B95-D3(BJ)": -182.0, "PBE0-D3(BJ)": -179.2, "r²SCAN-D4": -171.1, "range": "10.9 kJ/mol, 6% of their mean size", "signs": "agree"}, "entropy_at_298_K_J_mol_K": -174.5, "parting": ["W–Cl 2.69 Å, order 0.42", "Al–N 3.63 Å, order 0.00"], "forming": ["W–N 1.92 Å, order 1.36", "Al–Cl 2.23 Å, order 0.75"], "other_bonds_between_the_two": ["Cl–Al 2.28 Å, order 0.63"], "charge_on_the_first_reactants_atoms_e": -0.11}, {"what": "the reactants' complex", "enthalpy_over_the_free_reactants_at_298_K_kJ_mol": {"ωB97M-V": -109.7, "PW6B95-D3(BJ)": -115.7, "PBE0-D3(BJ)": -110.1, "r²SCAN-D4": -117.3, "range": "7.6 kJ/mol, 7% of their mean size", "signs": "agree"}, "entropy_at_298_K_J_mol_K": -195.9, "parting": ["W–Cl 2.28 Å, order 1.19", "Al–N 1.95 Å, order 0.59"], "forming": ["W–N 2.23 Å, order 0.63", "Al–Cl 3.67 Å, order 0.00"], "other_bonds_between_the_two": ["O–Al 1.89 Å, order 0.57"], "charge_on_the_first_reactants_atoms_e": -0.01}]}], "rates": {"°C": [100, 200, 300, 400], "log10_rate_constant_cm3_per_molecule_and_s": {"ωB97M-V": [-9.7, -9.6, -9.6, -9.5], "PW6B95-D3(BJ)": [-9.7, -9.6, -9.6, -9.5], "PBE0-D3(BJ)": [-9.7, -9.6, -9.6, -9.6], "r²SCAN-D4": [-9.7, -9.6, -9.6, -9.6], "range": [0.0, 0.0, 0.0, 0.1]}, "ωB97M-V_log10_chance_per_collision": [0.0, 0.0, 0.0, 0.0], "ωB97M-V_limited_at_300_°C_by": "the reactants' meeting, so this is only a ceiling, and the need to line up can make the real rate far lower", "ωB97M-V_tunnelling_factor_at_the_highest_saddle": [1.0, 1.0, 1.0, 1.0]}, "doubts": ["Some of these results are doubtful; see the notes after them."], "notes_on_the_results": {"doubts": ["Its highest saddle lies below the free reactants in electronic energy, where transition-state theory overstates the rate."]}, "run_times": ["search over shapes, conformers and spins, with the learned potential OrbMol-v2, 3 runs (6 to 20 atoms): 20 to 57 s each on 4 vCPUs (AMD EPYC).", "ωB97X-D3(BJ) relaxations and vibrations, and single points in four functionals, in PySCF, 3 runs (6 to 20 atoms): 356 to 1,181 s each on 8 vCPUs (AMD EPYC).", "search over shapes, conformers and spins, with the learned potential OrbMol-v2 (28 atoms): 123 s on 16 vCPUs (AMD EPYC).", "ωB97X-D3(BJ) relaxations and vibrations, and single points in four functionals, in PySCF (28 atoms): 1,302 s on 16 vCPUs (AMD EPYC).", "search for a reaction's path, with the learned potential OrbMol-v2 (34 atoms): 1,262 s on 16 vCPUs (Intel Xeon).", "ωB97X-D3(BJ) single points along a path, in PySCF (34 atoms): 1,329 s on 32 vCPUs (AMD EPYC).", "ωB97X-D3(BJ) saddle search and vibrations, and single points in four functionals, in PySCF (34 atoms): 18,133 s on 32 vCPUs (AMD EPYC).", "ωB97X-D3(BJ) relaxation of a complex, its vibrations, and single points in four functionals, in PySCF, 3 runs (34 atoms): 8,987 to 11,290 s each on 32 vCPUs (AMD EPYC).", "ωB97X-V relaxation of a complex, its vibrations, and single points in four functionals, in PySCF (34 atoms): 16,029 s on 32 vCPUs (AMD EPYC)."]}